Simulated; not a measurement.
{"property": "nucleation of a metal on a surface: a small cluster, flat against heaped", "metal": "Al", "atoms": 2, "substrate": "bare Ge(100), with buckled dimers (p(2×2))", "series": ["Al clusters on bare Ge(100), with buckled dimers (p(2×2)), by the number of atoms", "Clusters of 2 atoms on bare Ge(100), with buckled dimers (p(2×2)), by the metal", "Clusters of 2 Al atoms, by the substrate"], "slab": "The slab was cut from the bulk crystal, with 7 atomic layers and an H-capped back. The lowest 2 layers and their H are held. Its cell has 72 atoms. The p(2×2) buckling stands in for the real face's closely related c(4×2).", "method": "Plane-wave PAW DFT, with a dipole correction, a 2×2 k-mesh shifted off Γ and 0.03 eV of Gaussian smearing, from which the energies are extrapolated to none. r²SCAN+rVV10 (cutoff 510 eV) chose the structures. PBEsol (510 eV) and rev-vdW-DF2 (510 eV) relaxed those again wherever they give a value, with no wider search. All are on r²SCAN+rVV10's lattice. HSE06+D3(BJ) (510 eV) gives single points on r²SCAN+rVV10's structures. In the DFT code each final energy had a search for lower electronic states with collinear spins, which doesn't try every magnetic order. There is no spin–orbit, zero-point or thermal term, and no vibrations were calculated. The free atom is in each method's lowest state, which needn't be the real atom's.", "search": "The learned potentials PET-MAD-S v1.6.0 and PET-OMat-S v1.0.0 (with D3) and a third one relaxed 350 random, grown and altered starts, and any that split or came within 4.3 Å of its periodic image was dropped. r²SCAN+rVV10 at 450 eV on a 1×1 k-mesh shifted off Γ began to relax 8 of their low structures, and went on with 2, of which 1 had the full settings. A potential also chose some of the relaxations' steps, but every structure here ends on DFT's own forces (at most 0.06 eV/Å, or 0.08 in the other relaxed methods).", "definitions": "A cluster is heaped if an atom sits on top of others, or stands over 1.2 Å above one and clearly further from the slab, so an upright one counts. Any other is called flat, and can be tilted, puckered or even three-dimensional. Either may be a saddle. One under which a bond of the slab has parted counts apart, as reacted. Reactions, alloying and defects weren't searched for. But for their difference, the energies are of the lower of flat and heaped, and a positive binding is a gain.", "known_errors": "This method missed our own marks against measurements. In r²SCAN+rVV10, dimers' binding on metals had a median error of 47% (0.09 eV; always guessing the measured median gives 34%), too strong in 6 of 14, with the right sign in 10 of 11 changes over 0.1 eV. Lone atoms' binding, nearly all on metals, had a median error of 26% (0.53 eV; always guessing the measured median gives 15%), too strong in 21 of 26, with the right sign in 48 of 62 changes over 0.1 eV. Whether the flat cluster of six is the lower gave the observed wetting in 50 of 59 pairs, and wrongly said 'wets' in 9 and 'does not wet' in 0, while guessing that metals alone are wetted gets 50. No nitride, silica or passivated face was among these. A search of twice the effort from another seed, on 25 random pairs of this sort, ended over 0.1 eV lower for 8 of 129 structures and as much higher for 1 (by at most 1.2 eV, or 11% of that one's binding against free atoms). It found 6 forms that the first hadn't, and missed 3. With a denser mesh (and a metal one layer thicker) or a wider sheet, the binding per atom of 12 clusters of four against free atoms moved by at most 0.09 eV (2%). Heaped less flat moved by at most 0.11 eV (10% of its mean size), but for one case whose new search missed the lowest heap, by 2.0 eV.", "doubts": ["Some of these results are doubtful; see the notes after them."], "energies_eV": {"binding per atom, against lone adatoms": {"r²SCAN+rVV10": 0.63, "PBEsol": 0.59, "rev-vdW-DF2": 0.63, "HSE06+D3(BJ)": 0.69}, "binding of the last atom, against a lone adatom": {"r²SCAN+rVV10": 1.27, "PBEsol": 1.19, "rev-vdW-DF2": 1.26, "HSE06+D3(BJ)": 1.37}, "energy per atom over the bulk metal": {"r²SCAN+rVV10": 0.1, "PBEsol": 0.22, "rev-vdW-DF2": 0.09}, "binding per atom, against free atoms": {"r²SCAN+rVV10": 3.64, "PBEsol": 3.59, "rev-vdW-DF2": 3.26, "HSE06+D3(BJ)": 3.54}}, "agreement_on_the_sign": {"binding per atom, against lone adatoms": "all 4 methods agree"}, "forms_not_found": {"heaped": "The potentials' search gave no heaped structure, so DFT tried none."}, "structures_in_r²SCAN+rVV10": {"surface_cell_ang": [[11.31, 0.0], [0.0, 11.31]], "flat": {"shape": "a line", "raised_atoms": 0, "distances_between_neighbours_ang": [2.67], "each_atom's_nearest_in_the_slab_ang": ["Ge 2.50, Ge 2.55, Ge 2.66", "Ge 2.50, Ge 2.55, Ge 2.66"], "heights_over_the_clean_slab's_highest_atom_but_H_ang": [0.65, 0.65], "largest_move_of_a_slab_atom_but_H_ang": 1.0, "bader_charge_e": 2.15, "atoms'_Hirshfeld_moments_muB": [0.0, 0.0], "moment_of_the_cell_muB": 0.0, "highest_filled_and_lowest_empty_level_on_the_mesh_from_the_vacuum_eV": [-4.78, -4.15], "binding_within_the_cluster_lifted_off_and_frozen_eV": 1.63, "binding_of_that_frozen_cluster_to_the_slab_eV": 5.64, "distance_to_its_periodic_image_ang": 9.6, "atoms_from_its_middle_ang": ["Al -0.94 0.95 0.00", "Al 0.94 -0.95 0.00"], "nearest_slab_atoms_ang": ["Ge 0.74 -3.27 -0.90", "Ge -3.27 0.73 -0.90", "Ge -0.39 3.23 -0.98", "Ge 3.24 -0.40 -0.97", "Ge 1.53 -1.45 -2.54", "Ge -1.45 1.52 -2.54"]}}, "states_in_HSE06+D3(BJ)": {"flat": {"moment_of_the_cell_muB": 0.0, "highest_filled_and_lowest_empty_level_on_the_mesh_from_the_vacuum_eV": [-4.87, -3.91]}, "clean slab": {"band_edges_from_the_vacuum_on_a_2x2_mesh_through_Gamma_eV": [-5.05, -4.41]}}, "lone_adatom": {"binding_against_the_free_atom_eV": {"r²SCAN+rVV10": 3.0, "PBEsol": 3.0, "rev-vdW-DF2": 2.63, "HSE06+D3(BJ)": 2.85}, "in_r²SCAN+rVV10": {"each_atom's_nearest_in_the_slab_ang": ["Ge 2.50, Ge 2.51, Ge 2.84"], "heights_over_the_clean_slab's_highest_atom_but_H_ang": [0.94], "largest_move_of_a_slab_atom_but_H_ang": 0.52, "bader_charge_e": 1.02, "atoms'_Hirshfeld_moments_muB": [0.0], "moment_of_the_cell_muB": 1.0, "highest_filled_and_lowest_empty_level_on_the_mesh_from_the_vacuum_eV": [-4.72, -4.24]}}, "free_atom's_unpaired_electrons": {"r²SCAN+rVV10": 1.0, "PBEsol": 1.0, "rev-vdW-DF2": 1.0, "HSE06+D3(BJ)": 1.0}, "bulk_metal_cohesive_energy_eV": {"r²SCAN+rVV10": 3.74, "PBEsol": 3.81, "rev-vdW-DF2": 3.35}, "clean_slab_in_r²SCAN+rVV10": {"band_edges_from_the_vacuum_on_a_2x2_mesh_through_Gamma_eV": [-4.95, -4.65]}, "notes_on_the_results": {"doubts": ["Under the flat cluster, a slab atom over 4.5 Å away moved by 1.0 Å, so its energy may include a change of the surface itself.", "The lone adatom is only metastable. A separate search found one that stretches or opens a bond of the surface, and is more strongly bound by 0.20 eV in PBEsol (6% of its binding) and 0.20 eV in rev-vdW-DF2 (7% of its binding)."]}, "run_times": ["relaxations with a learned potential, and not DFT, 5 runs (73 to 74 atoms): 1 to 7 s each on one shared H100.", "search for a cluster's structures on the learned potential PET-MAD-S v1.6.0, 2 runs (73 to 74 atoms): 204 to 588 s each on 8 vCPUs (AMD EPYC).", "search for a cluster's structures on the learned potential PET-OMat-S v1.0.0, 2 runs (73 to 74 atoms): 156 to 415 s each on 8 vCPUs (AMD EPYC).", "r²SCAN+rVV10 points of a first look at a cluster, in the DFT code, 11 runs (73 to 74 atoms): 97 to 227 s each on 8 vCPUs (AMD EPYC, AMD EPYC 9755, Intel Xeon).", "r²SCAN+rVV10 points of a first look at a cluster (first steps chosen on PET-MAD-S v1.6.0, corrected to them), in the DFT code, 3 runs (73 to 74 atoms): 126 to 245 s each on 8 vCPUs (AMD EPYC, AMD EPYC 9755, Intel Xeon).", "r²SCAN+rVV10 points of a first look at a cluster (first steps chosen on PET-OMat-S v1.0.0, corrected to them), in the DFT code, 2 runs (73 to 74 atoms): 167 to 207 s each on 8 vCPUs (AMD EPYC 9755).", "r²SCAN+rVV10 points that relax a cluster (first steps chosen on PET-MAD-S v1.6.0, corrected to them), in the DFT code (74 atoms): 387 s on 8 vCPUs (AMD EPYC).", "r²SCAN+rVV10 points that relax a cluster (first steps chosen on PET-OMat-S v1.0.0, corrected to them), in the DFT code, 2 runs (73 to 74 atoms): 42 to 197 s each on 8 vCPUs (Intel Xeon).", "r²SCAN+rVV10 points that relax a cluster, with the search for lower states (first steps chosen on PET-MAD-S v1.6.0, corrected to them), in the DFT code (74 atoms): 339 s on 16 vCPUs (Intel Xeon).", "PBEsol points that relax a cluster, with the search for lower states (first steps chosen on PET-MAD-S v1.6.0, corrected to them), in the DFT code (74 atoms): 153 s on 16 vCPUs (Intel Xeon).", "rev-vdW-DF2 points that relax a cluster, with the search for lower states (first steps chosen on PET-MAD-S v1.6.0, corrected to them), in the DFT code (74 atoms): 304 s on 16 vCPUs (Intel Xeon).", "HSE06+D3(BJ) single point of a cluster on its slab, with the search for lower states, in the DFT code, 2 runs (73 to 74 atoms): 656 to 1,238 s each on 32 vCPUs (AMD EPYC, AMD EPYC 9755).", "r²SCAN+rVV10 single points of a cluster lifted off its slab, with the search for lower states, in the DFT code (2 atoms): 89 s on 8 vCPUs (AMD EPYC 9755).", "r²SCAN+rVV10 relaxation of a clean slab (72 atoms): 172 s on 16 vCPUs (AMD EPYC).", "test of whether clusters break a slab's bonds, on the learned potential PET-MAD-S v1.6.0 (76 atoms): 89 s on 4 vCPUs (Intel Xeon).", "test of whether clusters break a slab's bonds, on the learned potential PET-OMat-S v1.0.0 (76 atoms): 92 s on 4 vCPUs (AMD EPYC).", "drawing of a cluster's random starts, 14 runs (73 to 78 atoms): 2 to 6 s each on 4 vCPUs (AMD EPYC, Intel Xeon).", "r²SCAN+rVV10 points that relax a cluster, in the DFT code (73 atoms): 60 s on 8 vCPUs (Intel Xeon).", "r²SCAN+rVV10 points that relax a cluster, with the search for lower states, in the DFT code (73 atoms): 821 s on 16 vCPUs (Intel Xeon).", "PBEsol relaxation of a clean slab, 2 runs (72 atoms): 30 to 645 s each on 16 vCPUs (AMD EPYC, Intel Xeon).", "PBEsol points that relax a cluster, with the search for lower states, in the DFT code (73 atoms): 506 s on 16 vCPUs (Intel Xeon).", "rev-vdW-DF2 relaxation of a clean slab, 2 runs (72 atoms): 38 to 236 s each on 16 vCPUs (AMD EPYC).", "rev-vdW-DF2 points that relax a cluster, with the search for lower states, in the DFT code (73 atoms): 195 s on 16 vCPUs (Intel Xeon).", "r²SCAN+rVV10 single point of a clean slab, with the search for lower states, in the DFT code (72 atoms): 139 s on 16 vCPUs (AMD EPYC).", "r²SCAN+rVV10 states of a free atom in the DFT code (1 atoms): 249 s on 8 vCPUs (AMD EPYC).", "r²SCAN+rVV10 relaxation of a bulk metal in the DFT code (1 atoms): 8 s on 8 vCPUs (AMD EPYC).", "r²SCAN+rVV10 single point of a clean slab, for its band edges, in the DFT code (72 atoms): 9 s on one H200.", "PBEsol single point of a clean slab, with the search for lower states, in the DFT code (72 atoms): 320 s on 16 vCPUs (Intel Xeon).", "PBEsol states of a free atom in the DFT code (1 atoms): 78 s on 8 vCPUs (AMD EPYC).", "PBEsol relaxation of a bulk metal in the DFT code (1 atoms): 6 s on 8 vCPUs (AMD EPYC).", "rev-vdW-DF2 single point of a clean slab, with the search for lower states, in the DFT code (72 atoms): 114 s on 16 vCPUs (AMD EPYC).", "rev-vdW-DF2 states of a free atom in the DFT code (1 atoms): 164 s on 8 vCPUs (AMD EPYC).", "rev-vdW-DF2 relaxation of a bulk metal in the DFT code (1 atoms): 9 s on 8 vCPUs (AMD EPYC).", "HSE06+D3(BJ) single point of a clean slab, with the search for lower states, in the DFT code (72 atoms): 42 s on one H200.", "HSE06+D3(BJ) states of a free atom in the DFT code (1 atoms): 80 s on 8 vCPUs (AMD EPYC).", "HSE06+D3(BJ) single point of a clean slab, for its band edges, in the DFT code (72 atoms): 19 s on one H200."]}